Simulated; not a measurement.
{"formula": "Hf2ZrRu3", "space_group": "P-3m1", "property": "Bader charges", "method": {"name": "r²SCAN, with Bader's analysis of the density", "program": "our DFT code", "known_error": "In our tests on over 100 crystals, our DFT code's and VASP's mean charges of an element differed by 0.01 e in the median, and by about 0.3 e at most, in perchlorates, where our DFT code's match a calculation with all the electrons."}, "notes": ["A Bader charge is not an oxidation state: in a salt it's usually smaller, and in an alloy it also counts how the atoms share the space.", "Our own script averages the atoms' charges, and gives any maximum of the density on a bond between two like atoms of a non-metal or metalloid to those atoms.", "Electrons between the atoms, as in an electride, count as an atom's unless the density has a maximum there.", "The values leave out spin–orbit coupling."], "values": {"mean_charges_e": {"Hf": 1.56, "Zr": 1.58, "Ru": -1.57}, "mean_basin_volumes_Å3": {"Hf": 13.0, "Zr": 12.7, "Ru": 21.1}}, "structure": {"cell": {"a": 4.58, "c": 11.223}, "sites": [["Hf", "1a", 0, 0, 0], ["Hf", "1b", 0, 0, 0.5], ["Hf", "2d", "1/3", "2/3", 0.1655], ["Zr", "2d", "1/3", "2/3", 0.6669], ["Ru", "2c", 0, 0, 0.2488], ["Ru", "2d", "1/3", "2/3", 0.4164], ["Ru", "2d", "1/3", "2/3", 0.9175]], "relaxed_in": "r²SCAN", "starting_structure": "a guess, made by putting other elements into another crystal's structure, and relaxing or resizing it with learned potentials"}, "ground_state": {"method": "r²SCAN", "program": "our DFT code", "energy_above_hull_meV_per_atom": 0, "magnetic_order": "none"}, "run_times": {"this_property": ["Our DFT code, r²SCAN single point with Bader charges (12 atoms, 605 k-points): 47 s on 4 vCPUs (AMD EPYC)."]}}